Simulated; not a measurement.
{"formula": "Zr2AtBr5", "space_group": "Amm2", "property": "band gap", "method": {"name": "HSE06, without phonons or spin–orbit coupling, but for the values that name the coupling", "program": "dft", "known_error": "In our tests on 27 semiconductors to which it gave under 1 eV, HSE06 missed the measured gap by 0.2 eV on average."}, "notes": ["The change that spin–orbit coupling makes to the gap is from HSE06 made self-consistent with it.", "Coordinates of k are in the reciprocal axes of the conventional cell.", "The remaining notes are on the crystal's structure and ground state.", "Nearly all the compounds of At from which the hull is built are copies of like elements' compounds, so a missing competing phase is likelier than usual.", "Spin–orbit coupling, left out unless a result names it, is strong in At. In our r²SCAN tests it raised four astatides' formation energies by 0.2 eV per At atom, lowered KAtF₄'s by as much, and narrowed the astatides' gaps by up to 0.9 eV."], "values": {"band_gap_eV": 0.81, "gap_type": "indirect", "valence_top_at": "zone-boundary point k = (0.5, 0.5, 0.5)", "conduction_bottom_at": "zone-boundary point k = (0, 0.5, 0.5)", "least_direct_gap_eV": 1.03, "least_direct_gap_at": "zone-boundary point k = (0.5, 0, 0)", "band_gap_with_spin_orbit_eV": 0.79, "least_direct_gap_with_spin_orbit_eV": 1.0}, "structure": {"cell": {"a": 6.309, "b": 11.714, "c": 7.123}, "sites": [["Zr", "4c", 0.2629, 0, 0], ["At", "2a", 0, 0, 0.3512], ["Br", "2b", 0.5, 0, 0.6854], ["Br", "4d", 0, 0.1585, 0.8453], ["Br", "4e", 0.5, 0.168, 0.1443]], "relaxed_in": "r²SCAN+rVV10", "starting_structure": "a guess, made by putting other elements into another crystal's structure, with its cell estimated from like compounds, by learned potentials and a fit to DFT's volumes"}, "ground_state": {"method": "r²SCAN+rVV10", "program": "dft", "energy_above_hull_meV_per_atom": 7, "band_gap_eV": 0.24, "band_gap_with_spin_orbit_eV": 0.23, "magnetic_order": "none"}, "notes_on_the_results": {"notes": ["The coupling changes the ground state's gap by at most a third, and on average narrows its direct gaps by under a third of the least one, so the bands are taken not to be inverted by it."]}, "run_times": {"this_property": ["HSE06 single point with band energies, 8 runs (8 atoms): from 14 s (3×3×3 k-mesh, bands at 5 k-points) to 55 s (64 k-points, bands at 3 k-points) on 16 vCPUs, summing to 4.2 min.", "HSE06+SOC single point with band energies (8 atoms, 36 k-points, bands at 2 k-points): 8.3 min on 16 vCPUs (Intel Xeon).", "Together these used 3.3 vCPU-hours."]}}